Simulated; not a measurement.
{"formula": "Pm3AgO6", "space_group": "P-1", "property": "orbital make-up of the electronic states", "method": {"name": "r²SCAN, with Löwdin's projections of the states", "program": "our DFT code", "known_error": "In our tests on 61 crystals, our DFT code and VASP agreed within 0.05 eV on a centre and 1 point on a share nine times in ten, but another choice of orbitals often changes a share by 10 to 60% of itself, and typically moves a centre by 0.1 eV, or by 0.3 for an early metal's d and 0.7 for a metal's p."}, "notes": ["Our DFT code projects the states on free atoms' orbitals, made orthogonal by Löwdin's method, and our own script averages over energy, so counts and shares are approximate.", "A shell's centre is the mean energy of the middle 80% of its filled states, over all its element's atoms, and its marks are the means around their 10% and 90% points. Its count includes its share of the bonds, so a formally empty shell has one too.", "What a shell has below the lowest energy that is counted, as in the 2s bands of N, O and F, is left out, so its count can be short.", "Energies are from the valence-band top, and states are counted down to −12 eV. A shell may have gaps between its marks, so its centre is a mean and needn't be a level. Weight in a distant band can pull a mark far out, and the centre too.", "The shares of the highest filled and the lowest empty state are means over any states that are degenerate with them. Those within 0.3 eV can differ, since a flatter band nearby can outweigh that state.", "The rest of the states lies in shells that aren't named, such as most elements' outer s, or in no orbital, as between the atoms. Most metals' empty p shells aren't projected on, so their neighbours' counts and shares take in part of that weight.", "The d shell of Pm is wide enough to take in part of the neighbours' states, so its weight in the filled states can be too high.", "The remaining notes are on the crystal's structure and ground state.", "Pm is calculated as trivalent, with its 4f electrons held in the core, so their moment and levels are left out. Its PAW file is pslibrary's, regenerated with an added f projector that was set by agreement with VASP.", "In our tests on oxides and fluorides of Cu or Ag that is beyond divalent, the gap in r²SCAN was typically 45 to 65% narrower than HSE06's, which may itself be too wide."], "structure": {"cell": {"a": 3.757, "b": 5.667, "c": 7.092, "alpha": 91.01, "beta": 103.13, "gamma": 91.09}, "sites": [["Ag", "1a", 0, 0, 0], ["Pm", "1b", 0, 0, 0.5], ["Pm", "2i", 0.3881, 0.4712, 0.2323], ["O", "2i", 0.13, 0.7919, 0.7974], ["O", "2i", 0.1547, 0.2961, 0.8811], ["O", "2i", 0.4843, 0.7442, 0.4809]], "relaxed_in": "r²SCAN", "starting_structure": "a guess, made by putting other elements into another crystal's structure, and relaxing or resizing it with learned potentials"}, "values": {"filled_shells": {"Ag 4d": {"electrons_per_atom": 9.1, "centre_eV": -4.08, "lower_mark_eV": -5.4, "upper_mark_eV": -1.2}, "Pm 5d": {"electrons_per_atom": 1.2, "centre_eV": -2.05, "lower_mark_eV": -3.7, "upper_mark_eV": -0.7}, "O 2p": {"electrons_per_atom": 4.9, "centre_eV": -1.51, "lower_mark_eV": -3.7, "upper_mark_eV": -0.3}}, "shares_within_0.3_eV_of_the_valence_band_top_percent": {"O 2p": 89, "Ag 4d": 5, "Pm 5d": 3, "the rest": 3}, "shares_within_0.3_eV_of_the_conduction_band_bottom_percent": {"O 2p": 52, "Ag 4d": 32, "Pm 5d": 9, "the rest": 8}, "shares_of_the_highest_filled_state_percent": {"O 2p": 86, "Ag 4d": 11, "Pm 5d": 1, "the rest": 3}, "shares_of_the_lowest_empty_state_percent": {"O 2p": 47, "Ag 4d": 33, "Pm 5d": 11, "the rest": 8}}, "ground_state": {"method": "r²SCAN", "program": "our DFT code", "energy_above_hull_meV_per_atom": 0, "magnetic_order_without_4f_moments": "none"}, "run_times": {"this_property": ["Our DFT code, r²SCAN single point with density of states (10 atoms, 140 k-points, 1,200-point k-mesh for the density of states): 45 s on 16 vCPUs (Intel Xeon)."]}}